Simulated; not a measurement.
{"formula": "Sr2Ag6Al3", "space_group": "R-3c", "property": "Bader charges", "method": {"name": "r²SCAN, with Bader's analysis of the density", "program": "our DFT code", "known_error": "In our tests on over 100 crystals, our DFT code's and VASP's mean charges of an element differed by 0.01 e in the median, and by about 0.3 e at most, in perchlorates, where our DFT code's match a calculation with all the electrons."}, "notes": ["A Bader charge is not an oxidation state: in a salt it's usually smaller, and in an alloy it also counts how the atoms share the space.", "Our own script averages the atoms' charges, and gives any maximum of the density on a bond between two like atoms of a non-metal or metalloid to those atoms.", "Electrons between the atoms, as in an electride, count as an atom's unless the density has a maximum there."], "structure": {"cell": {"a": 8.517, "c": 22.253}, "sites": [["Sr", "12c", 0, 0, 0.0911], ["Ag", "36f", 0.0182, 0.3716, 0.3482], ["Al", "18e", 0.188, 0, 0.25]], "relaxed_in": "r²SCAN", "starting_structure": "a guess, made by putting other elements into another crystal's structure, and relaxing or resizing it with learned potentials"}, "values": {"mean_charges_e": {"Sr": 1.41, "Ag": -0.92, "Al": 0.89}, "mean_basin_volumes_Å3": {"Sr": 19.4, "Ag": 25.7, "Al": 13.3}}, "ground_state": {"method": "r²SCAN", "program": "our DFT code", "energy_above_hull_meV_per_atom": 0, "magnetic_order": "none"}, "run_times": {"this_property": ["Our DFT code, r²SCAN single point with Bader charges (22 atoms, 6×6×6 k-mesh): 29 s on 16 vCPUs (Intel Xeon)."]}}